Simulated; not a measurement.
{"reaction": "MoCl5 + AlH3 → MoHCl4 + AlH2Cl", "what": "Exchange of ligands in the gas: Cl on Mo changes places with H on the Al of AlH3.", "about": "One reaction of two uncharged molecules in the gas. The first is a precursor for atomic layer or chemical vapour deposition, a fragment of one or the product of its earlier exchanges, and the other a co-reactant, etchant, by-product or radical that it may meet. Such reactions run where doses overlap, and are only analogues of those on a surface. The reaction was listed by rule, so the same pair may react faster in another way, and its molecules may never have been made. Each is taken as a monomer, though some, such as BH3 and many of Al's, dimerise. Formulas show which atoms are joined, and no multiple bonds.", "method": {"program": "PySCF 2.15.1, in Gaussian basis sets with density fitting. Elements beyond Kr have scalar-relativistic core potentials, and lighter ones no relativity.", "search": "The learned potential OrbMol-v2 searched each molecule's shapes, conformers and spins. It sought the path from random guesses with the bonds half made, and by drawing the free molecules together, and followed each saddle down on both sides. Isomers of one complex are taken to interconvert freely.", "structures": "The lowest few forms of each molecule and the lowest path's saddles were relaxed in ωB97X-D3(BJ), in def2-TZVP with def2-SVP on C and H. So were that path's intermediates, and the reactants' complex and the deepest one where the potential binds them by over 34 kJ/mol, in one whole spin. That functional also gave the harmonic vibrations (by finite differences), the dipoles, the Mayer bond orders and the Hirshfeld charges, whose free atoms are spherical, spin-restricted Hartree–Fock ones. A structure that is marked as repeated is ωB97X-V's instead, as are its vibrations.", "energies": "Single points on those structures in def2-TZVPD, with no counterpoise correction. ωB97M-V is the main method, and each molecule has the spin that is lowest in it. Open shells are unrestricted, and so is a singlet saddle, pair's complex or molecule with a partly filled d shell, where ωB97X-D3(BJ) finds that lower. Those states were tested for stability only in that functional, from which the others start. The d⁰ molecules of Cr, Ru and Os were tested too, unless a doubt says otherwise, but are taken as open shells only where all four functionals prefer that by 8 kJ/mol or more, since exact exchange favours it. Other singlet molecules are restricted and untested. r²SCAN has no exact exchange, and usually puts barriers too low. Spin–orbit coupling is left out, but for the levels of free O, OH and halogen atoms, which are from separate first-order PBE0 runs in our DFT code.", "CCSD(T)": "On restricted Hartree–Fock orbitals with a frozen core, in def2-TZVPP, plus MP2's change on going to def2-QZVPP. It isn't extrapolated to a complete basis. Transition metals' outer s and p shells, and the d shells of Ga to Br and In to I, are correlated in these valence bases with no counterpoise correction, which overbinds their saddles and complexes (by up to 26 kJ/mol, or 39%, in a few tests in MP2).", "thermal_terms": "Ideal gases at 1 bar, of rigid rotors with unscaled harmonic vibrations, each in one conformer. The entropy of modes under about 100 cm⁻¹ is damped by Grimme's formula. All the methods share these terms.", "rates": "Transition-state theory from the free reactants over each saddle, with Eckart's tunnelling. That is in series with their meeting, as hard spheres 5 Å across, and with the products' parting, by detailed balance with such a meeting (or for a single product, with its falling apart at kT/h). They're forward rates, in the limit of high pressure, with any complex in a steady state. An error of 10 kJ/mol changes one eightfold at 300 °C. The shared entropies' error can be tenfold too, and isn't in the spread."}, "known_errors": ["Against measurements on small molecules, ωB97M-V missed three of our five marks. Its reaction enthalpies are off by 7 kJ/mol on average (8%) in 27 cases with no transition metal, which passed, and by 20 (24%) in 14 with one, which missed. Its 16 rates of abstraction are off threefold on average, which passed. Its 12 other rates are off twentyfold, and their changes between like cases by 106%, which missed. The worst are its only two of transition metals: Ti(NMe2)4 with NH3 is ten million times too slow, for no known reason, and Fe(CO)4 with H2, which changes spin, 20,000 times too fast. Its 20 activation energies are off by 7 kJ/mol (42%), which missed. In that order CCSD(T), which lacks that Ti case, is off by 6%, 16%, elevenfold, eightfold and 21%. Four more cases have no calculated rate. Nearly all the rates are of silanes and germanes, and none is of Mo, W, Ru, Rh or Ir, nor of an exchange between centres, a silylation, an addition to an oxo or a transfer of O.", "In 47 random cases with a rate, most of them small, a separate search from other random starts gave one over ten times higher in 1 (2%), by 300,000 times, and over ten times lower in 2.", "DFT refines only the potential's lowest saddle for a stage, unless that fails. "], "molecules": {"MoCl5": {"spin": "doublet", "reacting_bonds": ["Mo–Cl 2.28 Å, order 1.13"], "charges_e": ["Mo +0.65"], "dipole_D": 1.23, "symmetry_number": 2}, "AlH3": {"spin": "singlet", "reacting_bonds": ["Al–H 1.59 Å, order 0.95"], "charges_e": ["Al +0.49"], "dipole_D": 0.0, "symmetry_number": 6}, "MoHCl4": {"spin": "doublet", "reacting_bonds": ["Mo–H 1.64 Å, order 0.92"], "charges_e": ["Mo +0.61"], "dipole_D": 0.03, "symmetry_number": 2}, "AlH2Cl": {"spin": "singlet", "reacting_bonds": ["Al–Cl 2.10 Å, order 1.18"], "charges_e": ["Al +0.52"], "dipole_D": 1.3, "symmetry_number": 2}}, "reaction_enthalpy_at_298_K_kJ_mol": {"ωB97M-V": -117.3, "PW6B95-D3(BJ)": -102.6, "PBE0-D3(BJ)": -105.3, "r²SCAN-D4": -96.8, "CCSD(T)": -108.4, "range": "20.5 kJ/mol, 19% of their mean size", "signs": "agree"}, "of_which_zero_point_kJ_mol": 6.4, "reaction_entropy_at_298_K_J_mol_K": 27.3, "ωB97M-V_reaction_free_energy_at_1_bar_kJ_mol": {"100 °C": -127.3, "200 °C": -129.7, "300 °C": -132.0, "400 °C": -134.2}, "paths": [{"whole_spin": "doublet", "tries": 64, "path": "The lowest found. A lower one may exist.", "stages": [{"no_barrier": "On the potential the free reactants can fall together into the products' complex with no barrier. ωB97X-D3(BJ) single points at 20 places on that approach, from +3 to -225 kJ/mol over those molecules in their lowest spins, show none over 4 kJ/mol, though one between two of them wouldn't show, and that functional and basis tend to bind more than ωB97M-V does."}]}], "rates": {"no_saddle": "The methods enter only by the reaction's free energy, so their agreement says nothing of the rate's error.", "°C": [100, 200, 300, 400], "log10_rate_constant_cm3_per_molecule_and_s": {"hard spheres": [-9.4, -9.3, -9.3, -9.2]}, "ωB97M-V_log10_chance_per_collision": [0.0, 0.0, 0.0, 0.0], "ωB97M-V_limited_at_300_°C_by": "the reactants' meeting, so this is only a ceiling, and the need to line up can make the real rate far lower"}, "doubts": ["Some of these results are doubtful; see the notes after them."], "notes_on_the_results": {"doubts": ["At 100 °C and 1 bar a complex's free energy in ωB97M-V is 90 kJ/mol under both the free reactants' and the products'. So once collisions have cooled it the pair can be held there, and the products may come far more slowly than this rate, which counts only free reactants."]}, "run_times": ["search over shapes, conformers and spins, with the learned potential OrbMol-v2, 4 runs (4 to 6 atoms): 13 to 19 s each on 4 vCPUs (Intel Xeon).", "ωB97X-D3(BJ) relaxations and vibrations, and single points in four functionals, in PySCF, 2 runs (6 atoms): 811 to 1,621 s each on 16 vCPUs (AMD EPYC).", "ωB97X-D3(BJ) relaxations and vibrations, and single points in four functionals, in PySCF, 2 runs (4 atoms): 15 to 25 s each on 4 vCPUs (AMD EPYC).", "search for a reaction's path, with the learned potential OrbMol-v2 (10 atoms): 228 s on 16 vCPUs (AMD EPYC).", "ωB97X-D3(BJ) single points along a path, in PySCF (10 atoms): 2,022 s on 8 vCPUs (AMD EPYC).", "ωB97X-D3(BJ) relaxation of a complex, its vibrations, and single points in four functionals, in PySCF, 2 runs (10 atoms): 1,775 to 3,564 s each on 8 vCPUs (AMD EPYC, Intel Xeon).", "ωB97X-V relaxation of a complex, its vibrations, and single points in four functionals, in PySCF, 2 runs (10 atoms): 1,357 to 2,587 s each on 32 vCPUs (AMD EPYC).", "CCSD(T) in a triple-zeta basis, and MP2 in that and a quadruple-zeta one, in PySCF, 2 runs (6 atoms): 1,806 to 2,445 s each on 16 vCPUs (AMD EPYC).", "CCSD(T) in a triple-zeta basis, and MP2 in that and a quadruple-zeta one, in PySCF, 2 runs (4 atoms): 7 to 17 s each on 4 vCPUs (AMD EPYC)."]}